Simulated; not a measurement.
{"series": "Single impacts of Ar at 25 eV on TiN(100), along the normal, aimed at a point 0.1 Å from the highest atom of the first element in the host's formula", "what_changes": "the surface's ending or coverage, and with it the atoms at the aim", "about": "These values are gathered from the members' own records, and the series may have further members that aren't given here. A pair of members is compared in the methods that have both. The methods disagree on it if two put it in opposite orders, each by more than any stated margin, and it's otherwise too close to tell if one is within that margin. Signs are counted likewise. A percentage is null where the mean size is within the margin. Agreement between methods doesn't show that they're right.", "quantities": [{"quantity": "the share of its energy that the projectile takes away, in %", "methods_and_checks": ["Each value is from one trajectory of a neutral atom into a slab at rest, by Born–Oppenheimer dynamics in VASP in the functional that is named. It hasn't been checked against measurements. The periodic cells are small, which can change what leaves and the damage. Such cells were tested against much larger ones with Ar, on a learned potential. Where either cell lost an atom off its top, both lost as many in about 70%. The counts of broken bonds differed by 28% of their mean. Bonds are judged by distance."], "members": [{"member": "bare TiN(100)", "note": "In r²SCAN: The Ar is reflected, and keeps 3.14 eV (12.6% of its energy). Nothing else leaves within 239 fs. No bond is left broken or new.", "r²SCAN": 12.6}, {"member": "bare TiN(100), after 2.8 exchanges per nm² of N for 3 Cl", "note": "In r²SCAN: The Ar is reflected, and keeps 3.15 eV (12.6% of its energy). Nothing else leaves within 264 fs. No bond is left broken or new.", "r²SCAN": 12.6}, {"member": "bare TiN(100), after 5.6 exchanges per nm² of N for O", "note": "In r²SCAN: The Ar is reflected, and keeps 3.04 eV (12.1% of its energy). Nothing else leaves within 363 fs. No bond is left broken or new.", "r²SCAN": 12.1}, {"member": "bare TiN(100), after 8.4 exchanges per nm² of N for 3 F", "note": "In r²SCAN: The Ar hasn't left by the end, when it's 2.5 Å above the host's top, with 5.9 eV of kinetic energy. It's going up, with 0.4 eV along the normal. Nothing leaves within 123 fs. The computing time ran out before the impact was over, so the slab wasn't relaxed. The run in r²SCAN was stopped early, at 123 fs. Its own record lists a doubt."}, {"member": "bare TiN(100), after adding 8.4 O per nm²", "note": "In r²SCAN: The Ar is reflected, and keeps 2.61 eV (10.5% of its energy). Nothing else leaves within 285 fs. Once relaxed, atoms of the slab that have moved by over 1 Å: 1 Ti (it began level with the host's top). The furthest move is 1.47 Å. Bonds between its remaining atoms that are broken: 2 Ti–O. New ones: 1 Ti–N (1.94 Å).", "r²SCAN": 10.5}, {"member": "bare TiN(100), after 11.2 exchanges per nm² of N for 2 O", "note": "In r²SCAN: The Ar is reflected, and keeps 2.81 eV (11.2% of its energy). Nothing else leaves within 540 fs. No bond is left broken or new.", "r²SCAN": 11.2}, {"member": "bare TiN(100), after adding 22.4 F per nm² (half of it buried)", "note": "In r²SCAN: The Ar is reflected, and keeps 1.54 eV (6.2% of its energy). Nothing else leaves within 583 fs. No bond is left broken or new. Its own record lists a doubt.", "r²SCAN": 6.2}]}, {"quantity": "the projectile's greatest depth beneath the top layer of Ti atoms, in Å", "methods_and_checks": ["Each value is from one trajectory of a neutral atom into a slab at rest, by Born–Oppenheimer dynamics in VASP in the functional that is named. It hasn't been checked against measurements. That layer's height is the one above which the slab at rest has about one such atom per 30 Å²."], "members": [{"member": "bare TiN(100)", "note": "Its highest Ti, which is bonded to 5 N, lies 0.0 Å above that layer, and its highest atom of any kind 0.2 Å.", "r²SCAN": -1.31}, {"member": "bare TiN(100), after 2.8 exchanges per nm² of N for 3 Cl", "note": "Its highest Ti, which is bonded to 4 Cl and 1 N, lies 2.1 Å above that layer, and its highest atom of any kind 2.6 Å.", "r²SCAN": -3.41}, {"member": "bare TiN(100), after 5.6 exchanges per nm² of N for O", "note": "Its highest Ti, which is bonded to 3 N and 2 O, lies 0.0 Å above that layer, and its highest atom of any kind 0.2 Å.", "r²SCAN": -1.31}, {"member": "bare TiN(100), after 8.4 exchanges per nm² of N for 3 F", "note": "Its highest Ti, which is bonded to 5 F, lies 1.3 Å above that layer, and its highest atom of any kind 2.6 Å. The run in r²SCAN was stopped early, at 123 fs. Its own record lists a doubt.", "r²SCAN": -2.72}, {"member": "bare TiN(100), after adding 8.4 O per nm²", "note": "Its highest Ti, which is bonded to 1 N and 4 O, lies 0.8 Å above that layer, and its highest atom of any kind 1.0 Å.", "r²SCAN": -2.11}, {"member": "bare TiN(100), after 11.2 exchanges per nm² of N for 2 O", "note": "Its highest Ti, which is bonded to 5 O, lies 0.0 Å above that layer, and its highest atom of any kind 0.4 Å.", "r²SCAN": -1.33}, {"member": "bare TiN(100), after adding 22.4 F per nm² (half of it buried)", "note": "Its highest Ti, which is bonded to 5 N and 1 F, lies 0.0 Å above that layer, and its highest atom of any kind 1.8 Å. Its own record lists a doubt.", "r²SCAN": -2.63}]}, {"quantity": "the greatest kinetic energy of any of the slab's atoms, in eV", "methods_and_checks": ["Each value is from one trajectory of a neutral atom into a slab at rest, by Born–Oppenheimer dynamics in VASP in the functional that is named. It hasn't been checked against measurements."], "members": [{"member": "bare TiN(100)", "r²SCAN": 13.92}, {"member": "bare TiN(100), after 2.8 exchanges per nm² of N for 3 Cl", "r²SCAN": 13.36}, {"member": "bare TiN(100), after 5.6 exchanges per nm² of N for O", "r²SCAN": 13.98}, {"member": "bare TiN(100), after 8.4 exchanges per nm² of N for 3 F", "note": "The run in r²SCAN was stopped early, at 123 fs. Its own record lists a doubt.", "r²SCAN": 7.57}, {"member": "bare TiN(100), after adding 8.4 O per nm²", "r²SCAN": 14.21}, {"member": "bare TiN(100), after 11.2 exchanges per nm² of N for 2 O", "r²SCAN": 12.34}, {"member": "bare TiN(100), after adding 22.4 F per nm² (half of it buried)", "note": "Its own record lists a doubt.", "r²SCAN": 13.59}]}, {"quantity": "the potential energy at the step with the greatest force on the projectile, in eV", "methods_and_checks": ["Single points in VASP on structures from one r²SCAN trajectory for each member, counted from the slab at rest and the projectile far away. All the methods share those structures, and what an impact leaves is partly chance, so their agreement doesn't make a jump between members a trend. No such energy has been checked against a measurement."], "members": [{"member": "bare TiN(100)", "r²SCAN": 15.79, "r²SCAN+rVV10": 15.59, "PBEsol": 14.93, "RPBE": 16.33}, {"member": "bare TiN(100), after 2.8 exchanges per nm² of N for 3 Cl", "r²SCAN": 16.0, "r²SCAN+rVV10": 15.83, "PBEsol": 15.1, "RPBE": 16.54}, {"member": "bare TiN(100), after 5.6 exchanges per nm² of N for O", "r²SCAN": 15.47, "r²SCAN+rVV10": 15.27, "PBEsol": 14.67, "RPBE": 16.06}, {"member": "bare TiN(100), after 8.4 exchanges per nm² of N for 3 F", "note": "The run in r²SCAN was stopped early, at 123 fs. Its own record lists a doubt.", "r²SCAN": 9.37, "r²SCAN+rVV10": 9.21, "PBEsol": 8.75, "RPBE": 9.76}, {"member": "bare TiN(100), after adding 8.4 O per nm²", "r²SCAN": 15.39, "r²SCAN+rVV10": 15.23, "PBEsol": 14.63, "RPBE": 15.99}, {"member": "bare TiN(100), after 11.2 exchanges per nm² of N for 2 O", "r²SCAN": 15.82, "r²SCAN+rVV10": 15.65, "PBEsol": 15.01, "RPBE": 16.42}, {"member": "bare TiN(100), after adding 22.4 F per nm² (half of it buried)", "note": "Its own record lists a doubt.", "r²SCAN": 13.77, "r²SCAN+rVV10": 13.61, "PBEsol": 13.14, "RPBE": 14.2}], "agreement": {"margin": 0.2, "all methods": {"on_each_member's_sign": {"agree": 7, "disagree": 0}, "on_each_pair's_order": {"agree": 17, "disagree": 0, "too_close_to_tell": 4}}, "r²SCAN+rVV10 against r²SCAN": {"on_each_member's_sign": {"agree": 7, "disagree": 0}, "on_each_pair's_order": {"agree": 18, "disagree": 0, "too_close_to_tell": 3}, "mean_difference": -0.174, "mean_absolute_difference_as_percent_of_the_mean_size": 1.2, "mean_absolute_difference_in_changes_between_members_as_percent_of_their_mean_size": 0.9}, "PBEsol against r²SCAN": {"on_each_member's_sign": {"agree": 7, "disagree": 0}, "on_each_pair's_order": {"agree": 17, "disagree": 0, "too_close_to_tell": 4}, "mean_difference": -0.769, "mean_absolute_difference_as_percent_of_the_mean_size": 5.3, "mean_absolute_difference_in_changes_between_members_as_percent_of_their_mean_size": 5.5}, "RPBE against r²SCAN": {"on_each_member's_sign": {"agree": 7, "disagree": 0}, "on_each_pair's_order": {"agree": 18, "disagree": 0, "too_close_to_tell": 3}, "mean_difference": 0.527, "mean_absolute_difference_as_percent_of_the_mean_size": 3.6, "mean_absolute_difference_in_changes_between_members_as_percent_of_their_mean_size": 4.2}}}]}